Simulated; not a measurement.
{"film": "amorphous In–Ga–Zn oxide (In:Ga:Zn = 4:2:3)", "defect": "an oxygen vacancy", "series": "Oxygen vacancies in amorphous In–Ga–Zn oxide (In:Ga:Zn = 4:2:3), from site to site", "method": "Plane-wave PAW DFT in our DFT code, at the one k-point (¼, ¼, ¼) and at the film's own fixed lattice. r²SCAN found the structures, with the middle of a smooth cutoff at 330 eV in the searches and then at 540 eV. HSE06, DD-PBE0 and HISS are single points at those structures, at 510 eV. DD-PBE0 has 1/ε∞ = 0.267 of exact exchange, by the film's calculated ε∞, and HISS is a double range-separated hybrid. An even number of electrons was relaxed without spin, and then tested for a lower magnetic state in r²SCAN, but in the hybrids only at saddles with a narrow gap. \"HSE06, relaxed\" is no single point, but has each structure converged again in HSE06. At each charge DFT relaxed starting structures about the site, and for a full shell that stayed there a learned potential proposed more. The lowest form at the site was taken, which needn't be the lowest in the cell. Where hops were searched, it then settled, step by step, into any lower minimum that it reaches with its electrons kept, either over less than 0.2 eV or, if that minimum is no hop away, by a way no higher than its lowest hop. Values are for the settled form unless they say otherwise. A vacancy lies at that O site of the perfect film which is left over when all O are matched to those by the least movement, so it can move while trapped electrons stay on some of the same metals. An ionised one often settles at another site, and its main level then includes that move. Annealing, which wasn't done, would let an ionised one find lower sites and the glass close up further about it, and so raise its levels. A hop moves an O or H by over 1.5 Å to another site, or changes what an H is bonded to. It keeps any trapped electrons at every minimum and saddle on its way, and in r²SCAN has a barrier back of at least 0.15 eV. Its barrier is r²SCAN's highest saddle over the start, with no zero-point energy or correction for images. Where it has several, those within 0.1 eV of that one were tested too, and some lower ones, as where its prefactor is large. Its rate adds the waiting time over any of them that lengthens the wait by a quarter or more in some method. An untested one may still be the slowest. A rate is along that one way, and counts no time in any minimum but the start. A hop's end may fall further. A single hop may be undone, so these aren't the activation energies of diffusion. Climbing-image nudged elastic bands (NEBs) ran towards the likeliest neighbouring minima. A saddle was sought at each hump, and any that converged was relaxed down both sides, until saddles, or NEBs with no hump, joined the two ends, or a few rounds had run. The lowest hops found are given, with each sort of end in turn. Rates are from harmonic transition-state theory with quantum modes and no thermal expansion, times Skodje and Truhlar's tunnelling factor for a parabolic barrier. A prefactor is one saddle's rate divided by exp(−barrier/kT), so it includes the zero-point energy, which the barrier leaves out. Every method's rate has r²SCAN's prefactor, in which any other mode within 15 cm⁻¹ of zero counts as 15. The modes are the whole cell's, at the lower cutoff. Structures and charges are r²SCAN's. In, Ga and Zn count as bonded to O within 2.65, 2.35 and 2.5 Å, and to H within 2.45, 2.2 and 2.25. A bond to O is broken or made if it passes that by 0.15 Å on both sides. Coordinates are in Å from the O, the vacant site, the H or the middle of two H.", "film's_making": "The film is modelled by 6 cubic, periodic and stoichiometric cells of 168 atoms, with no surface and no hydrogen of their own. A learned potential cooled each from a melt, at 10 K/ps from 1,900 to 700 K, at no pressure. 2 more of this film's cells were dropped for beginning to crystallise. r²SCAN relaxed the cells to zero pressure, though a cube keeps a shear stress of about 1 GPa, and aged them: it put a vacancy (neutral, and +2) or a proton at each O, or a hydride beside each metal atom, relaxed, undid that and relaxed again, and kept any form that was over 0.04 eV lower with no O–O or metal–metal bond. A wider search can still find lower ones. A sputtered or ALD film isn't made so, and its structure may differ.", "known_errors": "At 34 sites r²SCAN's search was repeated with twice the effort and another seed. Of their 50 lowest barriers, 37 stayed within 0.05 eV. The rest moved by a median of 24%, and three several-fold, mostly as the defect began in another form. At the full cutoff and with opposite finite differences, 12 hops' r²SCAN prefactors moved by 0.08 of a decade (root mean square; 20%), but the harmonic approximation itself wasn't tested. Converged again in cells eight times as large, in r²SCAN at the lower cutoff, 61 barriers moved by 0.10 eV (root mean square; 12% of their mean), and most where the defect rearranges the film widely. Nine more had saddles whose filled level lay over r²SCAN's conduction edge or within 0.3 eV of it, and at least four of those ionised. Even with their electrons kept at the defect, the nine fell by 25% on average (17% in HSE06 at those structures), and two by over 75%. At the same structures, 31 r²SCAN barriers differed in VASP by 0.05 eV (root mean square; 6%). Against the RPA at the same structures, 36 barriers of defects with H were on average 12% lower in r²SCAN, and 7 to 8% in HSE06 and DD-PBE0, while HISS's scattered by 12%. For 24 of bare vacancies, the root mean square difference was 5% in HSE06 and DD-PBE0, 10% in r²SCAN and 14% in HISS. ", "lab_check": "We found no measured barrier or rate that is known to be this defect's, so these values are unchecked. Models of films' anneals and transistors' drift that were built on like calculations have missed their tests against measurements.", "cell": {"atoms": "In32 Ga16 Zn24 O96", "side_Å": 12.83, "film's_density_g/cm³": 6.04}, "site": "cell 1, site 120 (InGaZn), an O that was chosen at random, apart from its cell's others", "charges": [{"charge": "+2", "start": {"vacant_O_site_in_the_perfect_film,_which_isn't_the_chosen_one": {"its_metals_(and_how_many_O_each_has)": "Zn at 1.93 Å (4 O), Ga at 1.97 Å (5 O), Ga at 2.08 Å (5 O), In at 2.22 Å (6 O)", "Bader_charge_e": -1.31, "electron's_potential_energy_over_the_mean_at_O_eV": -0.1}}, "search": "20 relaxations at neighbouring places, 60 NEBs and 60 saddles", "hops": [{"hop": "the vacancy moves", "saddles_on_the_way": 2, "at_the_highest": "a rearrangement on the way", "film's_change": {"furthest_move": "O by 1.66 Å", "move_over_0.5_Å": "6 O, 1 Zn, 1 Ga and 3 In", "bonds_broken": "5 In–O, 1 Ga–O and 2 Zn–O", "bonds_made": "6 In–O, 1 Ga–O and 3 Zn–O"}, "saddle": {"its_unstable_mode_moves_most": "O", "moving_O's_metals": "Ga at 1.87 Å (5 O), In at 2.09 Å (6 O)", "atoms_within_3.5_Å_of_the_moving_O_xyz": "O 0.00 0.00 0.00; Ga -0.19 -1.36 -1.28; In -0.42 -1.14 1.70; Ga 1.32 1.47 1.42; O -0.06 -2.72 0.21; Zn -2.64 0.77 -0.14; O -2.42 -0.19 1.50; O 1.46 -0.12 2.46; O -1.69 2.24 -0.91; O 2.50 1.57 0.03; O -0.34 -0.24 -2.95; O -0.48 2.33 1.95; O 1.43 -1.98 -2.11; O -1.89 -2.35 -1.46; In -0.75 1.85 -2.72", "imaginary_wavenumber_cm⁻¹": 59}, "end": {"metals_about_the_emptied_site": "In2Ga"}, "end_over_the_start_eV": {"r²SCAN": 0.06, "HSE06": 0.2, "DD-PBE0": 0.22, "HISS": 0.39}, "barrier_eV": {"r²SCAN": 0.41, "HSE06": 0.54, "DD-PBE0": 0.55, "HISS": 0.68}, "barrier's_range_across_methods": {"eV": 0.27, "percent_of_their_mean": 49}, "zero-point_change_eV": -0.04, "other_saddles_that_slow_it": [{"over_r²SCAN's_highest_eV": {"r²SCAN": -0.05, "HSE06": -0.07, "DD-PBE0": -0.07, "HISS": -0.07}, "imaginary_wavenumber_cm⁻¹": 65, "zero-point_change_eV": -0.03, "prefactor_THz": {"100 °C": 1.5, "250 °C": 1.3, "400 °C": 1.3}}], "rates": {"100 °C": {"prefactor_THz": 8.8, "log10_of_the_rate_per_second": {"r²SCAN": 7.0, "HSE06": 5.4, "DD-PBE0": 5.2, "HISS": 3.6}, "range_in_decades": 3.5}, "250 °C": {"prefactor_THz": 7.8, "log10_of_the_rate_per_second": {"r²SCAN": 8.5, "HSE06": 7.4, "DD-PBE0": 7.2, "HISS": 6.0}, "range_in_decades": 2.5}, "400 °C": {"prefactor_THz": 7.4, "log10_of_the_rate_per_second": {"r²SCAN": 9.3, "HSE06": 8.4, "DD-PBE0": 8.3, "HISS": 7.4}, "range_in_decades": 1.9}}, "notes": ["At the saddle, relaxing in HSE06 led to another structure, with a move of 0.5 Å, so that has no value.", "Its rates count the other saddle given too, while the barrier and the prefactor beside them are those of r²SCAN's highest alone. A height over it is from single points at both saddles, as the search left them, with spin tested only at a narrow gap."]}, {"hop": "the vacancy moves", "saddles_on_the_way": 4, "at_the_highest": "a rearrangement on the way", "film's_change": {"furthest_move": "O by 1.70 Å", "move_over_0.5_Å": "4 O, 3 In and 1 Zn", "bonds_broken": "4 In–O and 1 Zn–O", "bonds_made": "7 In–O and 2 Zn–O"}, "saddle": {"its_unstable_mode_moves_most": "O", "moving_O's_metals": "Ga at 1.72 Å (3 O), In at 2.04 Å (5 O)", "atoms_within_3.5_Å_of_the_moving_O_xyz": "O 0.00 0.00 0.00; Ga -1.19 -0.42 1.16; In 1.95 -0.17 0.57; O 1.73 1.97 -0.26; O -1.43 1.52 -1.75; O 1.70 -1.14 -2.00; In -0.54 2.79 -0.47; In -0.32 -1.37 -2.57; O -2.81 -0.90 0.52; O 1.71 -1.97 1.91; O -1.19 -1.18 2.80; O -1.35 -2.81 -1.51", "imaginary_wavenumber_cm⁻¹": 85}, "end": {"metals_about_the_emptied_site": "In2Ga"}, "end_over_the_start_eV": {"r²SCAN": -0.08, "HSE06": -0.19, "DD-PBE0": -0.19, "HISS": -0.22}, "barrier_eV": {"r²SCAN": 1.82, "HSE06": 1.85, "DD-PBE0": 1.87, "HISS": 2.0}, "barrier's_range_across_methods": {"eV": 0.17, "percent_of_their_mean": 9}, "zero-point_change_eV": -0.04, "other_saddles_that_slow_it": [{"over_r²SCAN's_highest_eV": {"r²SCAN": -0.09, "HSE06": -0.08, "DD-PBE0": -0.08, "HISS": -0.07}, "imaginary_wavenumber_cm⁻¹": 41, "zero-point_change_eV": -0.04, "prefactor_THz": {"100 °C": 32.0, "250 °C": 29.0, "400 °C": 28.0}}], "rates": {"100 °C": {"prefactor_THz": 100.0, "log10_of_the_rate_per_second": {"r²SCAN": -10.7, "HSE06": -11.1, "DD-PBE0": -11.4, "HISS": -13.1}, "range_in_decades": 2.4}, "250 °C": {"prefactor_THz": 97.0, "log10_of_the_rate_per_second": {"r²SCAN": -3.7, "HSE06": -4.0, "DD-PBE0": -4.2, "HISS": -5.5}, "range_in_decades": 1.8}, "400 °C": {"prefactor_THz": 96.0, "log10_of_the_rate_per_second": {"r²SCAN": 0.1, "HSE06": -0.1, "DD-PBE0": -0.3, "HISS": -1.3}, "range_in_decades": 1.4}}, "notes": ["Its rates count the other saddle given too, while the barrier and the prefactor beside them are those of r²SCAN's highest alone. A height over it is from single points at both saddles, as the search left them, with spin tested only at a narrow gap."]}, {"hop": "the vacancy moves", "saddles_on_the_way": 4, "at_the_highest": "a rearrangement on the way", "film's_change": {"furthest_move": "O by 2.23 Å", "move_over_0.5_Å": "12 O, 6 Zn, 4 In and 2 Ga", "bonds_broken": "7 In–O, 3 Ga–O and 8 Zn–O", "bonds_made": "5 In–O, 3 Ga–O and 4 Zn–O"}, "saddle": {"its_unstable_mode_moves_most": "Zn", "moving_O's_metals": "Ga at 1.87 Å (4 O), Zn at 1.96 Å (4 O), Zn at 1.98 Å (3 O)", "atoms_within_3.5_Å_of_the_moving_O_xyz": "O 0.00 0.00 0.00; Ga -0.54 0.82 -1.60; Zn -1.11 -1.42 0.78; Zn 1.85 0.61 0.36; Zn -0.02 1.73 1.84; O 1.38 2.40 0.59; O -1.96 1.86 -1.18; O 0.18 -2.52 1.73; O 0.79 1.84 -2.34; O -1.11 -0.39 -2.86; O 2.83 -0.61 1.35; O -1.58 -2.88 -0.51; O -1.77 2.34 1.59; Zn -2.88 0.80 1.72; O -2.76 -1.10 1.78; Zn -1.99 -1.93 -2.13", "imaginary_wavenumber_cm⁻¹": 71}, "end": {"metals_about_the_emptied_site": "InGaZn"}, "end_over_the_start_eV": {"r²SCAN": 1.59, "HSE06": 1.45, "DD-PBE0": 1.45, "HISS": 1.37}, "barrier_eV": {"r²SCAN": 1.89, "HSE06": 1.78, "DD-PBE0": 1.79, "HISS": 1.77}, "barrier's_range_across_methods": {"eV": 0.13, "percent_of_their_mean": 7}, "zero-point_change_eV": 0.01, "other_saddles_that_slow_it": [{"over_r²SCAN's_highest_eV": {"r²SCAN": -0.07, "HSE06": 0.07, "DD-PBE0": 0.09, "HISS": 0.23}, "imaginary_wavenumber_cm⁻¹": 85, "zero-point_change_eV": -0.04, "prefactor_THz": {"100 °C": 100.0, "250 °C": 97.0, "400 °C": 96.0}}, {"over_r²SCAN's_highest_eV": {"r²SCAN": -0.15, "HSE06": -0.04, "DD-PBE0": -0.03, "HISS": 0.09}, "imaginary_wavenumber_cm⁻¹": 81, "zero-point_change_eV": -0.03, "prefactor_THz": {"100 °C": 7.8, "250 °C": 7.6, "400 °C": 7.5}}], "rates": {"100 °C": {"prefactor_THz": 14.0, "log10_of_the_rate_per_second": {"r²SCAN": -12.4, "HSE06": -11.3, "DD-PBE0": -11.5, "HISS": -13.0}, "range_in_decades": 1.7}, "250 °C": {"prefactor_THz": 17.0, "log10_of_the_rate_per_second": {"r²SCAN": -5.0, "HSE06": -4.3, "DD-PBE0": -4.5, "HISS": -5.5}, "range_in_decades": 1.1}, "400 °C": {"prefactor_THz": 19.0, "log10_of_the_rate_per_second": {"r²SCAN": -1.0, "HSE06": -0.5, "DD-PBE0": -0.6, "HISS": -1.3}, "range_in_decades": 0.8}}, "notes": ["Its rates count the other saddles given too, while the barrier and the prefactor beside them are those of r²SCAN's highest alone. A height over it is from single points at both saddles, as the search left them, with spin tested only at a narrow gap."]}], "notes": ["At the start, relaxing in HSE06 led to another structure, with a move of 0.7 Å, so that has no value."]}, {"charge": "0", "start": {"vacant_O_site_in_the_perfect_film": {"its_metals_(and_how_many_O_each_has)": "Ga at 1.80 Å (4 O), Zn at 1.89 Å (4 O), In at 2.14 Å (5 O)", "Bader_charge_e": -1.31, "electron's_potential_energy_over_the_mean_at_O_eV": -0.11}, "trapped_electrons": {"of_the_highest_filled_level": "Ga with 3 O has 19% (and gains 0.73 e), Zn with 3 O has 14% (and gains 0.36 e)", "closest_of_those_metals": "Ga–Zn at 2.54 Å, against 3.15 in the perfect film"}}, "search": "14 relaxations at neighbouring places, 12 NEBs and 15 saddles", "ionising": "It can give electrons to the conduction band. In r²SCAN the lowest such way found has its top 0.98 eV over the start. That is only an upper bound, and has no rate, since the band lies well over its true edge at this k-point.", "hops": [{"hop": "the vacancy moves", "saddles_on_the_way": 1, "film's_change": {"furthest_move": "O by 1.77 Å", "move_over_0.5_Å": "1 O and 1 Zn", "bonds_broken": "2 Ga–O and 1 Zn–O", "bonds_made": "1 In–O and 1 Zn–O"}, "saddle": {"its_unstable_mode_moves_most": "O", "moving_O's_metals": "Zn at 1.83 Å (3 O), In at 2.05 Å (6 O)", "atoms_within_3.5_Å_of_the_moving_O_xyz": "O 0.00 0.00 0.00; Zn -0.51 1.67 -0.56; In 1.78 -0.21 0.99; Ga -1.16 -1.27 -2.11; O -1.14 -2.45 -0.43; Ga -1.52 -2.11 1.46; Ga -0.62 0.76 2.90; O 2.30 2.02 0.19; O 1.17 1.01 2.66; O 1.44 -2.21 1.59; O 2.90 -0.73 -0.98; In 2.37 1.23 -1.74; O 0.55 2.29 -2.20; O -0.89 -1.10 2.90; O -1.87 2.83 -0.12", "imaginary_wavenumber_cm⁻¹": 115}, "end": {"trapped_electrons": {"of_the_highest_filled_level": "Ga with 3 O has 24% (and gains 0.70 e), In with 4 O has 10% (and gains 0.31 e)", "closest_of_those_metals": "Ga–In at 2.87 Å, against 3.39 in the perfect film"}, "metals_about_the_emptied_site": "InGa2Zn"}, "end_over_the_start_eV": {"r²SCAN": 0.62, "HSE06": 0.71, "DD-PBE0": 0.74, "HISS": 0.82, "HSE06, relaxed": 0.69}, "barrier_eV": {"r²SCAN": 0.81, "HSE06": 0.89, "DD-PBE0": 0.92, "HISS": 1.01, "HSE06, relaxed": 0.88}, "barrier's_range_across_methods": {"eV": 0.2, "percent_of_their_mean": 23}, "zero-point_change_eV": -0.03, "rates": {"100 °C": {"prefactor_THz": 170.0, "log10_of_the_rate_per_second": {"HSE06": 2.1, "DD-PBE0": 1.8, "HISS": 0.6, "HSE06, relaxed": 2.3}, "range_in_decades": 1.8}, "250 °C": {"prefactor_THz": 160.0, "log10_of_the_rate_per_second": {"HSE06": 5.6, "DD-PBE0": 5.4, "HISS": 4.5, "HSE06, relaxed": 5.7}, "range_in_decades": 1.2}, "400 °C": {"prefactor_THz": 160.0, "log10_of_the_rate_per_second": {"HSE06": 7.5, "DD-PBE0": 7.3, "HISS": 6.6, "HSE06, relaxed": 7.6}, "range_in_decades": 1.0}}, "notes": ["At the saddle, in r²SCAN, the highest filled level lies over the conduction edge or within 0.3 eV of it, so in a larger cell the band may take its electrons.", "At the end, in r²SCAN, the highest filled level lies over the conduction edge or within 0.3 eV of it, so in a larger cell the band may take its electrons."]}]}], "note_on_the_runs": "A run of rough relaxations has up to four, with the time of all and the steps of the longest.", "run_times": ["rough r²SCAN relaxations of a search, in our DFT code, 11 runs (167 atoms): 82 to 537 s each on 8 vCPUs (AMD EPYC).", "rough r²SCAN bands, with their saddles and descents, in our DFT code, 72 runs (167 atoms): 89 to 2,214 s each on 8 vCPUs (AMD EPYC).", "r²SCAN saddle search and single point, in our DFT code, 5 runs (167 atoms): 224 to 686 s each on 8 vCPUs (AMD EPYC).", "single points in HSE06, DD-PBE0, HISS, with the search for lower states, in our DFT code, 8 runs (167 atoms): 36 to 115 s each on one H200.", "HSE06 saddle search and single point, in our DFT code, 4 runs (167 atoms): 34 to 54 s each on one H200.", "r²SCAN relaxation and single point, in our DFT code, 4 runs (167 atoms): 191 to 316 s each on 8 vCPUs (AMD EPYC).", "HSE06 relaxation and single point, in our DFT code, 4 runs (167 atoms): 20 to 27 s each on one H200.", "the whole cell's rough r²SCAN force constants, by finite differences, in our DFT code, 6 runs (167 atoms): 153 to 226 s each on one H200.", "the whole cell's rough r²SCAN force constants, by finite differences, in our DFT code, 3 runs (167 atoms): 165 to 185 s each on one H100.", "single points in r²SCAN, HSE06, DD-PBE0, HISS, with the search for lower states, in our DFT code, 6 runs (167 atoms): 39 to 70 s each on one H100."]}